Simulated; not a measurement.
{"series": "Grain boundaries in RhAl (CsCl type): the misorientation of the (113) twin, on other planes through [1-10]", "what_changes": "the plane's inclination to (113)", "about": "These values are gathered from the members' own records, and the series may have further members that aren't given here. A pair of members is compared in the methods that have both. The methods disagree on it if two put it in opposite orders, each by more than any stated margin, and it's otherwise too close to tell if one is within that margin. Signs are counted likewise. A percentage is null where the mean size is within the margin. Agreement between methods doesn't show that they're right.", "quantities": [{"quantity": "the boundary's energy, in J/m²", "methods_and_checks": ["DFT at 0 K in the DFT code, on the lowest form that a search with potentials found, but for any that was set aside. r²SCAN relaxed it, and PBEsol and RPBE are single points, scaled to their own bulk volumes. The boundary has the crystal's own composition. The parted faces keep the boundary's repeat, with no larger reconstruction, and may keep part of the boundary. A larger repeat or a further search may find a weaker cut. Our energies of conducting compounds' boundaries have no lab check, as we found no usable measurement."], "members": [{"member": "0.0°, Σ11 (113)[1-10] symmetric tilt boundary", "r²SCAN": 1.49, "PBEsol": 1.437, "RPBE": 1.27}, {"member": "54.7°, Σ11 (441)/(-2-25)[1-10] asymmetric tilt boundary", "r²SCAN": 1.636, "PBEsol": 1.564, "RPBE": 1.372}, {"member": "90.0°, Σ11 (332)[1-10] symmetric tilt boundary", "r²SCAN": 1.526, "PBEsol": 1.524, "RPBE": 1.316}], "agreement": {"margin": 0.02, "all methods": {"on_each_member's_sign": {"agree": 3, "disagree": 0}, "on_each_pair's_order": {"agree": 3, "disagree": 0}}, "PBEsol against r²SCAN": {"on_each_member's_sign": {"agree": 3, "disagree": 0}, "on_each_pair's_order": {"agree": 3, "disagree": 0}, "mean_difference": -0.0423, "mean_absolute_difference_as_percent_of_the_mean_size": 2.7, "mean_absolute_difference_in_changes_between_members_as_percent_of_their_mean_size": 47.9}, "RPBE against r²SCAN": {"on_each_member's_sign": {"agree": 3, "disagree": 0}, "on_each_pair's_order": {"agree": 3, "disagree": 0}, "mean_difference": -0.231, "mean_absolute_difference_as_percent_of_the_mean_size": 14.9, "mean_absolute_difference_in_changes_between_members_as_percent_of_their_mean_size": 37.0}}}, {"quantity": "the work of separation, in J/m²", "methods_and_checks": ["DFT at 0 K in the DFT code, on the lowest form that a search with potentials found, but for any that was set aside. r²SCAN relaxed it, and PBEsol and RPBE are single points, scaled to their own bulk volumes. The boundary has the crystal's own composition. The parted faces keep the boundary's repeat, with no larger reconstruction, and may keep part of the boundary. A larger repeat or a further search may find a weaker cut. Our energies of conducting compounds' boundaries have no lab check, as we found no usable measurement."], "members": [{"member": "0.0°, Σ11 (113)[1-10] symmetric tilt boundary", "r²SCAN": 3.4, "PBEsol": 3.64, "RPBE": 2.78}, {"member": "54.7°, Σ11 (441)/(-2-25)[1-10] asymmetric tilt boundary", "r²SCAN": 2.95, "PBEsol": 3.19, "RPBE": 2.4}, {"member": "90.0°, Σ11 (332)[1-10] symmetric tilt boundary", "r²SCAN": 3.29, "PBEsol": 3.45, "RPBE": 2.64}], "agreement": {"margin": 0.04, "all methods": {"on_each_member's_sign": {"agree": 3, "disagree": 0}, "on_each_pair's_order": {"agree": 3, "disagree": 0}}, "PBEsol against r²SCAN": {"on_each_member's_sign": {"agree": 3, "disagree": 0}, "on_each_pair's_order": {"agree": 3, "disagree": 0}, "mean_difference": 0.213, "mean_absolute_difference_as_percent_of_the_mean_size": 6.6, "mean_absolute_difference_in_changes_between_members_as_percent_of_their_mean_size": 17.8}, "RPBE against r²SCAN": {"on_each_member's_sign": {"agree": 3, "disagree": 0}, "on_each_pair's_order": {"agree": 3, "disagree": 0}, "mean_difference": -0.607, "mean_absolute_difference_as_percent_of_the_mean_size": 18.9, "mean_absolute_difference_in_changes_between_members_as_percent_of_their_mean_size": 22.2}}}, {"quantity": "the excess volume, in Å³/Å²", "methods_and_checks": ["DFT at 0 K in the DFT code, on the lowest form that a search with potentials found, but for any that was set aside. r²SCAN relaxed it, and PBEsol and RPBE are single points, scaled to their own bulk volumes. The boundary has the crystal's own composition. The parted faces keep the boundary's repeat, with no larger reconstruction, and may keep part of the boundary. A larger repeat or a further search may find a weaker cut. Our energies of conducting compounds' boundaries have no lab check, as we found no usable measurement."], "members": [{"member": "0.0°, Σ11 (113)[1-10] symmetric tilt boundary", "r²SCAN": 0.4}, {"member": "54.7°, Σ11 (441)/(-2-25)[1-10] asymmetric tilt boundary", "r²SCAN": 0.55}, {"member": "90.0°, Σ11 (332)[1-10] symmetric tilt boundary", "r²SCAN": 0.34}]}]}